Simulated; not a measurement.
{"formula": "CaIrSiN", "space_group": "P4/nmm", "property": "orbital make-up of the electronic states", "method": {"name": "r²SCAN, with Löwdin's projections of the states", "program": "our DFT code", "known_error": "In our tests on 61 crystals, our DFT code and VASP agreed within 0.05 eV on a centre and 1 point on a share nine times in ten, but another choice of orbitals often changes a share by 10 to 60% of itself, and typically moves a centre by 0.1 eV, or by 0.3 for an early metal's d and 0.7 for a metal's p."}, "notes": ["Our DFT code projects the states on free atoms' orbitals, made orthogonal by Löwdin's method, and our own script averages over energy, so counts and shares are approximate.", "A shell's centre is the mean energy of the middle 80% of its filled states, over all its element's atoms, and its marks are the means around their 10% and 90% points. Its count includes its share of the bonds, so a formally empty shell has one too.", "What a shell has below the lowest energy that is counted, as in the 2s bands of N, O and F, is left out, so its count can be short.", "Energies are from the Fermi level, and states are counted down to −12 eV. A shell may have gaps between its marks, so its centre is a mean and needn't be a level. Weight in a distant band can pull a mark far out, and the centre too.", "Densities of states are of both spins, and are converged to about 5%, except beside narrow peaks and in dips. Those at the Fermi level are averaged over about 0.1 eV, so beside a steep edge they take in its tail.", "The rest of the states lies in shells that aren't named, such as most elements' outer s, or in no orbital, as between the atoms. Most metals' empty p shells aren't projected on, so their neighbours' counts and shares take in part of that weight.", "The empty d shell of Ca is projected on for the shares, and not for the counts.", "The d shell of Ca is wide enough to take in part of the neighbours' states, so its weight at the Fermi level can be too high.", "These states are calculated without spin–orbit coupling, which would split Ir 5d."], "values": {"filled_shells": {"Ir 5d": {"electrons_per_atom": 8.2, "centre_eV": -3.61, "lower_mark_eV": -6.5, "upper_mark_eV": -1.6}, "Si 3p": {"electrons_per_atom": 2.4, "centre_eV": -5.05, "lower_mark_eV": -8.3, "upper_mark_eV": -2.5}, "N 2p": {"electrons_per_atom": 4.6, "centre_eV": -3.1, "lower_mark_eV": -5.1, "upper_mark_eV": -1.8}}, "states_at_the_fermi_level_per_eV_per_atom": 0.14, "mean_states_per_eV_per_atom_in_ranges_from_the_fermi_level": {"−1.5 to 0 eV": 0.18, "−0.3 to 0 eV": 0.055, "0 to 0.3 eV": 0.31, "0 to 1.5 eV": 0.21}, "shares_at_the_fermi_level_percent": {"Ir 5d": 41, "Ca 3d": 12, "Si 3p": 11, "N 2p": 11, "the rest": 25}, "states_at_the_fermi_level_per_eV_per_atom_of_its_element": {"Ca 3d": 0.064, "Ir 5d": 0.23, "Si 3p": 0.062, "N 2p": 0.061}}, "structure": {"origin_choice": 2, "cell": {"a": 3.918, "c": 8.265}, "sites": [["Ca", "2c", 0.25, 0.25, 0.3591], ["Ir", "2a", 0.75, 0.25, 0], ["Si", "2c", 0.25, 0.25, 0.8412], ["N", "2c", 0.25, 0.25, 0.6386]], "relaxed_in": "r²SCAN", "starting_structure": "a guess, made by putting other elements into another crystal's structure, and relaxing or resizing it with learned potentials"}, "ground_state": {"method": "r²SCAN", "program": "our DFT code", "energy_above_hull_meV_per_atom": 0, "magnetic_order": "none"}, "notes_on_the_results": {"notes": ["Within 1.5 eV of the Fermi level the density of states, per eV and atom and averaged over about 0.1 eV, is highest (0.57) at the lower end of that range. Within 1.5 eV of the Fermi level it is lowest (0.025) at −0.30 eV."]}, "run_times": {"this_property": ["Our DFT code, r²SCAN single point with density of states, 2 runs (8 atoms, 405 k-points, 2,312-point k-mesh for the density of states): 9 s each on 16 vCPUs (AMD EPYC).", "Of these, the runs added for the analysis of the shells (methods run: r²SCAN) used 2.4 vCPU-minutes.", "Of these, the runs added for the analysis of the Fermi level (methods run: r²SCAN) used 2.4 vCPU-minutes.", "A calculation may also rest on runs that weren't added for it."]}}